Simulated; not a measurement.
{"reaction": "MoO2I2 + SiH4 → MoO2(SiH3)I + HI", "what": "Silylation in the gas: the SiH3 of SiH4 takes the place of I on Mo, and that leaves with its H.", "about": "One reaction of two uncharged molecules in the gas. The first is a precursor for atomic layer or chemical vapour deposition, a fragment of one or the product of its earlier exchanges, and the other a co-reactant, etchant, by-product or radical that it may meet. Such reactions run where doses overlap, and are only analogues of those on a surface. The reaction was listed by rule, so the same pair may react faster in another way, and its molecules may never have been made. Each is taken as a monomer, though some, such as BH3 and many of Al's, dimerise. Formulas show which atoms are joined, and no multiple bonds.", "method": {"program": "PySCF 2.15.1, in Gaussian basis sets with density fitting. Elements beyond Kr have scalar-relativistic core potentials, and lighter ones no relativity.", "search": "The learned potential OrbMol-v2 searched each molecule's shapes, conformers and spins. It sought the path from random guesses with the bonds half made, and by drawing the free molecules together, and followed each saddle down on both sides. Isomers of one complex are taken to interconvert freely.", "structures": "The lowest few forms of each molecule and the lowest path's saddles were relaxed in ωB97X-D3(BJ), in def2-TZVP with def2-SVP on C and H. So were that path's intermediates, and the reactants' complex and the deepest one where the potential binds them by over 34 kJ/mol, in one whole spin. That functional also gave the harmonic vibrations (by finite differences), the dipoles, the Mayer bond orders and the Hirshfeld charges, whose free atoms are spherical, spin-restricted Hartree–Fock ones.", "energies": "Single points on those structures in def2-TZVPD, with no counterpoise correction. ωB97M-V is the main method, and each molecule has the spin that is lowest in it. Open shells are unrestricted, and so is a singlet saddle, pair's complex or molecule with a partly filled d shell, where ωB97X-D3(BJ) finds that lower. Those states were tested for stability only in that functional, from which the others start. The d⁰ molecules of Cr, Ru and Os were tested too, unless a doubt says otherwise, but are taken as open shells only where all four functionals prefer that by 8 kJ/mol or more, since exact exchange favours it. Other singlet molecules are restricted and untested. r²SCAN has no exact exchange, and usually puts barriers too low. Spin–orbit coupling is left out, but for the levels of free O, OH and halogen atoms, which are from separate first-order PBE0 runs in our DFT code.", "CCSD(T)": "On restricted Hartree–Fock orbitals with a frozen core, in def2-TZVPP, plus MP2's change on going to def2-QZVPP. It isn't extrapolated to a complete basis. Transition metals' outer s and p shells, and the d shells of Ga to Br and In to I, are correlated in these valence bases with no counterpoise correction, which overbinds their saddles and complexes (by up to 26 kJ/mol, or 39%, in a few tests in MP2).", "thermal_terms": "Ideal gases at 1 bar, of rigid rotors with unscaled harmonic vibrations, each in one conformer. The entropy of modes under about 100 cm⁻¹ is damped by Grimme's formula. All the methods share these terms.", "rates": "Transition-state theory from the free reactants over each saddle, with Eckart's tunnelling. That is in series with their meeting, as hard spheres 5 Å across, and with the products' parting, by detailed balance with such a meeting (or for a single product, with its falling apart at kT/h). They're forward rates, in the limit of high pressure, with any complex in a steady state. An error of 10 kJ/mol changes one eightfold at 300 °C. The shared entropies' error can be tenfold too, and isn't in the spread."}, "known_errors": ["Against measurements on small molecules, ωB97M-V missed three of our five marks. Its reaction enthalpies are off by 7 kJ/mol on average (8%) in 27 cases with no transition metal, which passed, and by 20 (24%) in 14 with one, which missed. Its 16 rates of abstraction are off threefold on average, which passed. Its 12 other rates are off twentyfold, and their changes between like cases by 106%, which missed. The worst are its only two of transition metals: Ti(NMe2)4 with NH3 is ten million times too slow, for no known reason, and Fe(CO)4 with H2, which changes spin, 20,000 times too fast. Its 20 activation energies are off by 7 kJ/mol (42%), which missed. In that order CCSD(T), which lacks that Ti case, is off by 6%, 16%, elevenfold, eightfold and 21%. Four more cases have no calculated rate. Nearly all the rates are of silanes and germanes, and none is of Mo, W, Ru, Rh or Ir, nor of an exchange between centres, a silylation, an addition to an oxo or a transfer of O.", "In 47 random cases with a rate, most of them small, a separate search from other random starts gave one over ten times higher in 1 (2%), by 300,000 times, and over ten times lower in 2.", "DFT refines only the potential's lowest saddle for a stage, unless that fails. "], "molecules": {"MoO2I2": {"spin": "singlet", "reacting_bonds": ["Mo–I 2.57 Å, order 1.12"], "charges_e": ["Mo +0.75"], "dipole_D": 1.74, "symmetry_number": 2}, "SiH4": {"spin": "singlet", "reacting_bonds": ["H–Si 1.48 Å, order 0.96"], "dipole_D": 0.0, "symmetry_number": 12}, "MoO2(SiH3)I": {"spin": "singlet", "reacting_bonds": ["Mo–Si 2.55 Å, order 0.93"], "charges_e": ["Mo +0.71"], "dipole_D": 2.09, "symmetry_number": 1}, "HI": {"spin": "singlet", "reacting_bonds": ["H–I 1.61 Å, order 0.99"], "dipole_D": 0.51, "symmetry_number": 1}}, "reaction_enthalpy_at_298_K_kJ_mol": {"ωB97M-V": 107.3, "PW6B95-D3(BJ)": 116.5, "PBE0-D3(BJ)": 111.9, "r²SCAN-D4": 123.6, "CCSD(T)": 118.4, "range": "16.3 kJ/mol, 14% of their mean size", "signs": "agree"}, "of_which_zero_point_kJ_mol": -5.6, "reaction_entropy_at_298_K_J_mol_K": 21.0, "ωB97M-V_reaction_free_energy_at_1_bar_kJ_mol": {"100 °C": 99.6, "200 °C": 97.4, "300 °C": 95.0, "400 °C": 92.6}, "paths": [{"whole_spin": "singlet", "tries": 192, "path": "The lowest found. A lower one may exist.", "stages": [{"saddle_between": "the reactants' complex and the products' complex, by descents in DFT", "imaginary_mode_cm-1": "204i", "enthalpy_over_the_free_reactants_at_298_K_kJ_mol": {"ωB97M-V": 155.8, "PW6B95-D3(BJ)": 150.7, "PBE0-D3(BJ)": 140.5, "r²SCAN-D4": 152.5, "CCSD(T)": 155.1, "range": "15.3 kJ/mol, 10% of their mean size", "signs": "agree"}, "of_which_zero_point_kJ_mol": -3.6, "entropy_at_298_K_J_mol_K": -129.0, "parting": ["Mo–I 3.05 Å, order 0.47", "H–Si 2.10 Å, order 0.11"], "forming": ["Mo–Si 2.62 Å, order 0.80", "H–I 1.70 Å, order 0.67"], "other_bonds_between_the_two": ["Mo–H 2.14 Å, order 0.16"], "charge_on_the_first_reactants_atoms_e": -0.05, "structure_Å": "Mo 0.00 0.00 0.00; I -0.58 2.46 -0.75; I -2.78 -0.51 -1.16; O 0.81 -0.87 -1.16; O 1.06 0.30 1.26; Si -0.73 -1.84 1.72; H 0.55 -2.51 2.06; H -1.77 -1.20 0.01; H -1.74 -2.85 1.33; H -1.26 -1.04 2.84"}]}], "rates": {"°C": [100, 200, 300, 400], "log10_rate_constant_cm3_per_molecule_and_s": {"ωB97M-V": [-35.0, -30.2, -27.1, -24.9], "PW6B95-D3(BJ)": [-34.3, -29.7, -26.6, -24.5], "PBE0-D3(BJ)": [-32.9, -28.6, -25.7, -23.7], "r²SCAN-D4": [-34.5, -29.9, -26.8, -24.6], "CCSD(T)": [-34.9, -30.2, -27.0, -24.8], "range": [2.1, 1.6, 1.4, 1.2]}, "ωB97M-V_log10_chance_per_collision": [-25.6, -20.9, -17.8, -15.6], "ωB97M-V_limited_at_300_°C_by": "a saddle", "ωB97M-V_tunnelling_factor_at_the_highest_saddle": [1.0, 1.0, 1.0, 1.0]}, "doubts": ["Some of these results are doubtful; see the notes after them."], "notes_on_the_results": {"doubts": ["In ωB97X-D3(BJ) MoO2(SiH3)I has a singlet form at least 23 kJ/mol lower, in which a new O–Si bond has formed, so it may not last."]}, "run_times": ["search over shapes, conformers and spins, with the learned potential OrbMol-v2, 4 runs (2 to 8 atoms): 7 to 25 s each on 4 vCPUs (AMD EPYC, Intel Xeon).", "ωB97X-D3(BJ) relaxations and vibrations, and single points in four functionals, in PySCF, 2 runs (5 to 8 atoms): 438 to 623 s each on 8 vCPUs (AMD EPYC).", "ωB97X-D3(BJ) relaxations and vibrations, and single points in four functionals, in PySCF, 2 runs (2 to 5 atoms): 11 to 24 s each on 4 vCPUs (AMD EPYC).", "search for a reaction's path, with the learned potential OrbMol-v2, 2 runs (10 atoms): 206 to 259 s each on 16 vCPUs (AMD EPYC, Intel Xeon).", "ωB97X-D3(BJ) saddle search and vibrations, and single points in four functionals, in PySCF (10 atoms): 3,871 s on 8 vCPUs (AMD EPYC).", "CCSD(T) in a triple-zeta basis, and MP2 in that and a quadruple-zeta one, in PySCF, 2 runs (8 to 10 atoms): 669 to 2,986 s each on 16 vCPUs (AMD EPYC).", "CCSD(T) in a triple-zeta basis, and MP2 in that and a quadruple-zeta one, in PySCF (5 atoms): 1,362 s on 8 vCPUs (AMD EPYC).", "CCSD(T) in a triple-zeta basis, and MP2 in that and a quadruple-zeta one, in PySCF, 2 runs (2 to 5 atoms): 5 to 38 s each on 4 vCPUs (AMD EPYC)."]}